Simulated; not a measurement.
{"reaction": "InCl3 + Si(CH3)3(N(CH3)2) → In(N(CH3)2)Cl2 + SiCl(CH3)3", "what": "Exchange of ligands in the gas: Cl on In changes places with N(CH3)2 on the Si of Si(CH3)3(N(CH3)2).", "about": "One reaction of two uncharged molecules in the gas. The first is a precursor for atomic layer or chemical vapour deposition, a fragment of one or the product of its earlier exchanges, and the other a co-reactant, etchant, by-product or radical that it may meet. Such reactions run where doses overlap, and are only analogues of those on a surface. The reaction was listed by rule, so the same pair may react faster in another way, and its molecules may never have been made. Each is taken as a monomer, though some, such as BH3 and many of Al's, dimerise. Formulas show which atoms are joined, and no multiple bonds.", "method": {"program": "PySCF 2.15.1, in Gaussian basis sets with density fitting. Elements beyond Kr have scalar-relativistic core potentials, and lighter ones no relativity.", "search": "The learned potential OrbMol-v2 searched each molecule's shapes, conformers and spins. It sought the path from random guesses with the bonds half made, and by drawing the free molecules together, and followed each saddle down on both sides. Isomers of one complex are taken to interconvert freely.", "structures": "The lowest few forms of each molecule and the lowest path's saddles were relaxed in ωB97X-D3(BJ), in def2-TZVP with def2-SVP on C and H. So were that path's intermediates, and the reactants' complex and the deepest one where the potential binds them by over 34 kJ/mol, in one whole spin. That functional also gave the harmonic vibrations (by finite differences), the dipoles, the Mayer bond orders and the Hirshfeld charges, whose free atoms are spherical, spin-restricted Hartree–Fock ones.", "energies": "Single points on those structures in def2-TZVPD, with no counterpoise correction. ωB97M-V is the main method, and each molecule has the spin that is lowest in it. Open shells are unrestricted, and so is a singlet saddle, pair's complex or molecule with a partly filled d shell, where ωB97X-D3(BJ) finds that lower. Those states were tested for stability only in that functional, from which the others start. The d⁰ molecules of Cr, Ru and Os were tested too, unless a doubt says otherwise, but are taken as open shells only where all four functionals prefer that by 8 kJ/mol or more, since exact exchange favours it. Other singlet molecules are restricted and untested. r²SCAN has no exact exchange, and usually puts barriers too low. Spin–orbit coupling is left out, but for the levels of free O, OH and halogen atoms, which are from separate first-order PBE0 runs in our DFT code.", "CCSD(T)": "On restricted Hartree–Fock orbitals with a frozen core, in def2-TZVPP, plus MP2's change on going to def2-QZVPP. It isn't extrapolated to a complete basis. Transition metals' outer s and p shells, and the d shells of Ga to Br and In to I, are correlated in these valence bases with no counterpoise correction, which overbinds their saddles and complexes (by up to 26 kJ/mol, or 39%, in a few tests in MP2).", "thermal_terms": "Ideal gases at 1 bar, of rigid rotors with unscaled harmonic vibrations, each in one conformer. The entropy of modes under about 100 cm⁻¹ is damped by Grimme's formula. All the methods share these terms.", "rates": "Transition-state theory from the free reactants over each saddle, with Eckart's tunnelling. That is in series with their meeting, as hard spheres 5 Å across, and with the products' parting, by detailed balance with such a meeting (or for a single product, with its falling apart at kT/h). They're forward rates, in the limit of high pressure, with any complex in a steady state. An error of 10 kJ/mol changes one eightfold at 300 °C. The shared entropies' error can be tenfold too, and isn't in the spread."}, "known_errors": ["Against measurements on small molecules, ωB97M-V missed three of our five marks. Its reaction enthalpies are off by 7 kJ/mol on average (8%) in 27 cases with no transition metal, which passed, and by 20 (24%) in 14 with one, which missed. Its 16 rates of abstraction are off threefold on average, which passed. Its 12 other rates are off twentyfold, and their changes between like cases by 106%, which missed. The worst are its only two of transition metals: Ti(NMe2)4 with NH3 is ten million times too slow, for no known reason, and Fe(CO)4 with H2, which changes spin, 20,000 times too fast. Its 20 activation energies are off by 7 kJ/mol (42%), which missed. In that order CCSD(T), which lacks that Ti case, is off by 6%, 16%, elevenfold, eightfold and 21%. Four more cases have no calculated rate. Nearly all the rates are of silanes and germanes, and none is of Mo, W, Ru, Rh or Ir, nor of an exchange between centres, a silylation, an addition to an oxo or a transfer of O.", "In 47 random cases with a rate, most of them small, a separate search from other random starts gave one over ten times higher in 1 (2%), by 300,000 times, and over ten times lower in 2.", "DFT refines only the potential's lowest saddle for a stage, unless that fails. "], "molecules": {"InCl3": {"spin": "singlet", "reacting_bonds": ["In–Cl 2.28 Å, order 1.06"], "charges_e": ["In +0.67"], "dipole_D": 0.01, "symmetry_number": 6}, "Si(CH3)3(N(CH3)2)": {"spin": "singlet", "reacting_bonds": ["Si–N 1.74 Å, order 1.07"], "charges_e": ["Si +0.41"], "dipole_D": 0.31, "symmetry_number": 1}, "In(N(CH3)2)Cl2": {"spin": "singlet", "reacting_bonds": ["In–N 1.98 Å, order 1.10"], "charges_e": ["In +0.66"], "dipole_D": 2.94, "symmetry_number": 2}, "SiCl(CH3)3": {"spin": "singlet", "reacting_bonds": ["Si–Cl 2.08 Å, order 1.09"], "charges_e": ["Si +0.39"], "dipole_D": 2.32, "symmetry_number": 3}}, "reaction_enthalpy_at_298_K_kJ_mol": {"ωB97M-V": 31.5, "PW6B95-D3(BJ)": 30.9, "PBE0-D3(BJ)": 29.2, "r²SCAN-D4": 28.2, "CCSD(T)": 25.0, "range": "6.5 kJ/mol, 22% of their mean size", "signs": "agree"}, "of_which_zero_point_kJ_mol": -0.7, "reaction_entropy_at_298_K_J_mol_K": 1.4, "ωB97M-V_reaction_free_energy_at_1_bar_kJ_mol": {"100 °C": 31.1, "200 °C": 31.1, "300 °C": 31.1, "400 °C": 31.1}, "paths": [{"whole_spin": "singlet", "tries": 128, "path": "The lowest found. A lower one may exist.", "stages": [{"saddle_between": "the reactants' complex and the products' complex, by descents on the potential, whose saddle is like this one", "imaginary_mode_cm-1": "119i", "enthalpy_over_the_free_reactants_at_298_K_kJ_mol": {"ωB97M-V": 22.6, "PW6B95-D3(BJ)": 24.5, "PBE0-D3(BJ)": 24.8, "r²SCAN-D4": 22.4, "range": "2.4 kJ/mol, 10% of their mean size", "signs": "agree"}, "of_which_zero_point_kJ_mol": 8.5, "entropy_at_298_K_J_mol_K": -209.4, "parting": ["In–Cl 2.50 Å, order 0.47", "Si–N 2.39 Å, order 0.34"], "forming": ["In–N 2.09 Å, order 0.65", "Si–Cl 2.28 Å, order 0.71"], "charge_on_the_first_reactants_atoms_e": -0.06, "structure_Å": "In 0.00 0.00 0.00; Cl -0.64 -1.86 -1.55; Cl -1.60 1.66 -0.20; Cl 0.42 -0.79 2.13; C 2.85 0.52 -0.85; H 3.09 0.02 0.10; H 2.83 1.61 -0.66; H 3.67 0.32 -1.56; N 1.57 0.04 -1.38; C 1.14 0.91 -2.49; H 1.92 0.96 -3.27; H 0.23 0.51 -2.95; H 0.94 1.94 -2.16; Si 1.56 -2.27 -2.02; C 1.05 -4.00 -2.57; H 0.51 -4.55 -1.78; H 0.41 -3.98 -3.47; H 1.96 -4.57 -2.82; C 2.39 -1.65 -3.57; H 3.12 -0.85 -3.41; H 2.90 -2.51 -4.03; H 1.64 -1.30 -4.30; C 2.56 -2.57 -0.47; H 2.11 -2.15 0.44; H 2.66 -3.66 -0.32; H 3.57 -2.14 -0.57"}], "lowest_complexes_found": [{"what": "the reactants' complex", "enthalpy_over_the_free_reactants_at_298_K_kJ_mol": {"ωB97M-V": -142.3, "PW6B95-D3(BJ)": -133.8, "PBE0-D3(BJ)": -135.6, "r²SCAN-D4": -136.2, "range": "8.5 kJ/mol, 6% of their mean size", "signs": "agree"}, "entropy_at_298_K_J_mol_K": -194.5, "parting": ["In–Cl 2.33 Å, order 0.94", "Si–N 1.83 Å, order 0.81"], "forming": ["In–N 2.24 Å, order 0.41", "Si–Cl 3.90 Å, order 0.02"], "charge_on_the_first_reactants_atoms_e": -0.31}]}], "rates": {"°C": [100, 200, 300, 400], "log10_rate_constant_cm3_per_molecule_and_s": {"ωB97M-V": [-20.5, -19.7, -19.1, -18.7], "PW6B95-D3(BJ)": [-20.8, -19.9, -19.3, -18.8], "PBE0-D3(BJ)": [-20.8, -19.9, -19.3, -18.8], "r²SCAN-D4": [-20.5, -19.7, -19.1, -18.6], "range": [0.3, 0.2, 0.2, 0.2]}, "ωB97M-V_log10_chance_per_collision": [-10.9, -10.2, -9.6, -9.2], "ωB97M-V_limited_at_300_°C_by": "a saddle", "ωB97M-V_tunnelling_factor_at_the_highest_saddle": [1.0, 1.0, 1.0, 1.0]}, "doubts": ["Some of these results are doubtful; see the notes after them."], "notes_on_the_results": {"doubts": ["At 100 °C and 1 bar a complex's free energy in ωB97M-V is 69 kJ/mol under both the free reactants' and the products'. So once collisions have cooled it the pair can be held there, and the products may come far more slowly than this rate, which counts only free reactants."]}, "run_times": ["search over shapes, conformers and spins, with the learned potential OrbMol-v2, 4 runs (4 to 22 atoms): 13 to 74 s each on 4 vCPUs (AMD EPYC).", "ωB97X-D3(BJ) relaxations and vibrations, and single points in four functionals, in PySCF, 4 runs (4 to 22 atoms): 74 to 660 s each on 8 vCPUs (AMD EPYC, Intel Xeon).", "search for a reaction's path, with the learned potential OrbMol-v2, 2 runs (26 atoms): 896 to 1,018 s each on 16 vCPUs (AMD EPYC).", "ωB97X-D3(BJ) saddle search and vibrations, and single points in four functionals, in PySCF (26 atoms): 4,109 s on 16 vCPUs (AMD EPYC).", "ωB97X-D3(BJ) relaxation of a complex, its vibrations, and single points in four functionals, in PySCF (26 atoms): 4,698 s on 16 vCPUs (Intel Xeon).", "CCSD(T) in a triple-zeta basis, and MP2 in that and a quadruple-zeta one, in PySCF (4 atoms): 120 s on 8 vCPUs (AMD EPYC).", "CCSD(T) in a triple-zeta basis, and MP2 in that and a quadruple-zeta one, in PySCF (22 atoms): 2,165 s on 32 vCPUs (AMD EPYC).", "CCSD(T) in a triple-zeta basis, and MP2 in that and a quadruple-zeta one, in PySCF, 2 runs (12 to 14 atoms): 504 to 641 s each on 16 vCPUs (AMD EPYC)."]}